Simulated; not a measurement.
{"material": "P4₂/nmc ZrO₂(001) on Fm-3m RbI(100)", "family": "junctions of semiconductors and insulators", "design": {"substrate": "RbI", "film": "ZrO2 P4_2/nmc", "fit": 1}, "method": "One abrupt interface between two stoichiometric slabs in vacuum, at 0 K, with the film strained to the substrate. Indices are on the axes of each space group's standard setting. Each crystal was relaxed beforehand in r²SCAN+rVV10 in VASP. The learned potential PET-MAD ranked its faces and endings, and with D3 chose the arrangement, and but for magnetic metals and some other magnets set the film's thinning and inner displacements and each slab's far face, which DFT holds as they are. r²SCAN+rVV10 in our DFT code (PAW, 480 eV, dipole correction) relaxed up to 6 Å on each side of the interface, and the same atoms of each slab alone, for up to three pairs of endings. The values are those of the pair with the highest work of separation less the cost of its two cuts, which is the potential's less what the bare slabs gain in DFT. Band edges are those of the unstrained bulk crystals in HSE06, plus any spin–orbit shift from r²SCAN in VASP, lined up by the atoms' potentials in each slab's middle, and followed to the interface along any field there.", "check_against_measurements": {"summary": "The valence offsets were compared with published measurements on 103 pairs, whatever face was measured, and the conduction offsets on 40, many of them derived from measured gaps. They were 0.91 and 0.93 eV off (root mean square). Half of the valence offsets were within 0.38 eV, but 19 missed by over 1 eV, and the worst by 3.9 eV. Sorted afterwards, those with a face that is said to be made neutral by a partly filled plane, or with a warning of a field, did no better than predicting no change, and those with a gap of over 6 eV were about 1.2 eV off. The work and the dipole are unchecked. About a fifth of the library was added after this comparison: most of its magnets, ordered alloys and semimetals, every crystal of over 24 atoms, and those with Pr, Nd or a noble gas.", "properties": {"valence offset": {"bar": "missed, with a mean error in a change of 0.92 eV, against a bar of 0.35 and 1.76 for predicting no change", "least_change_taken_as_resolved": "0.95 eV"}, "conduction offset": {"bar": "missed, with a mean error in a change of 0.70 eV, against a bar of 0.35 and 1.42 for predicting no change", "least_change_taken_as_resolved": "0.95 eV"}}}, "known_limit": "Our DFT code often warns that a k-mesh, which is shifted off Γ, lacks the crystal's symmetry. For 107 bulk crystals with that warning, the HSE06 gaps were within 0.1 eV of VASP's. Its effect on the slabs is untested.", "warnings": ["Nothing tests whether the two crystals would react, or whether this interface could be grown. Other faces, endings or oxygen contents can give very different values."], "substrate": {"formula": "RbI", "space_group": "Fm-3m", "lattice_lengths_A": [7.315, 7.315, 7.315], "face": "(100)", "cells_in_the_ending": 1, "outer_planes_before_relaxing": "RbI, RbI at 3.7 Å", "hse06_gap_eV": 4.61, "r2scan_rvv10_gap_without_spin_orbit_coupling_eV": 4.42, "spin_orbit_coupling_included": true, "bare_ionisation_energy_eV": 5.9, "bare_electron_affinity_eV": 1.29}, "film": {"formula": "ZrO2", "space_group": "P4_2/nmc", "lattice_lengths_A": [3.596, 3.596, 5.201], "face": "(001)", "cells_in_the_ending": 1, "outer_planes_before_relaxing": "O, Zr at 1.0 Å, O at 2.1 Å, O at 2.6 Å", "note": "The lattice lengths are the unstrained crystal's, and the bare levels the strained film's.", "hse06_gap_eV": 5.69, "r2scan_rvv10_gap_without_spin_orbit_coupling_eV": 4.58, "spin_orbit_coupling_included": true, "bare_ionisation_energy_eV": 8.83, "bare_electron_affinity_eV": 3.14}, "fit": "2 cells of ZrO₂(001) on 1 of RbI(100), with [1-10] along [011], in 26.8 Å² and 52 atoms; the film is strained by +1.7% and +1.7% in the plane and −0.5% along its normal", "values": {"valence_offset_eV": -1.6, "conduction_offset_eV": -0.51, "work_of_separation_J_per_m2": 0.36, "shortest_distance_across_A": 2.99, "interface_dipole_eV": 1.34, "alignment": "staggered (type II), with the lower conduction edge in ZrO₂ and the higher valence edge in RbI"}, "standard_errors": {}, "definitions": {"valence_offset_eV": "The film's valence edge less the substrate's.", "conduction_offset_eV": "The film's conduction edge less the substrate's.", "work_of_separation_J_per_m2": "The energy to part the interface into two relaxed slabs, with the film still strained.", "shortest_distance_across_A": "The shortest distance between an atom of the substrate and one of the film.", "interface_dipole_eV": "How far joining raises the film's levels against the substrate's, from where a common vacuum level puts them."}, "search": ["the learned potential PET-MAD, with D3's dispersion, relaxed 32 placings, and has a work of separation of 0.42 J/m² for this one", "RbI ends, before relaxing and in one cell of its face, in RbI, RbI at 3.7 Å", "ZrO₂ ends, before relaxing and in one cell of its face, in O, Zr at 1.0 Å, O at 2.1 Å, O at 2.6 Å"], "other_endings": [], "bonding": "shortest distance across 2.99 Å (O–Rb, the film's atom first); contacts within 1.17 times their covalent radii and 0.7 Å of both atoms' shortest: O–Rb 7.5 per nm² at 2.99–3.19 Å, Zr–I 3.7 per nm² at 3.27 Å, Zr–Rb 3.7 per nm² at 3.67 Å", "structure": {"cell_A": [[5.173, 0.0, 0.0], [0.0, 5.173, 0.0], [0.0, 0.0, 48.0]], "symbols": "Rb I Rb I Rb I Rb I Rb I O Zr O O Zr O O Zr O O Zr O O Zr O O Zr O O Zr O O Zr O O Zr O O Zr O O Zr O O Zr O O Zr O O Zr O", "substrate_atoms": 10, "positions_from_the_learned_potential_A": [[0.0, 0.0, 6.66], [2.59, 2.59, 6.63], [2.6, 2.6, 10.29], [5.17, 0.0, 10.3], [0.0, 0.0, 13.96], [2.59, 2.59, 13.96], [2.58, 2.59, 17.63], [5.17, 0.01, 17.6], [0.01, 5.13, 21.31], [2.62, 2.52, 21.24], [0.39, 4.2, 41.37], [1.68, 2.91, 40.45], [2.98, 4.2, 39.55], [0.39, 4.21, 38.77], [1.66, 0.34, 37.83], [2.98, 4.23, 36.85], [0.39, 4.24, 36.21], [1.67, 2.93, 35.23], [2.97, 4.23, 34.21], [0.38, 4.23, 33.66], [1.67, 0.35, 32.64], [2.97, 4.23, 31.62], [0.39, 4.23, 31.07], [1.67, 2.93, 30.05], [3.17, 4.07, 29.01], [0.67, 4.07, 28.33], [2.01, 0.05, 27.33], [3.6, 4.29, 26.43], [1.1, 4.24, 25.5], [2.32, 3.03, 24.48], [3.64, 4.42, 23.76], [2.98, 1.62, 41.37], [4.27, 0.32, 40.45], [0.39, 1.61, 39.55], [2.97, 1.62, 38.77], [4.25, 2.92, 37.83], [0.39, 1.65, 36.85], [2.98, 1.65, 36.21], [4.26, 0.35, 35.23], [0.38, 1.64, 34.21], [2.97, 1.64, 33.66], [4.26, 2.93, 32.64], [0.39, 1.65, 31.62], [2.97, 1.65, 31.07], [4.26, 0.35, 30.05], [0.34, 1.66, 29.14], [3.04, 1.48, 28.4], [4.45, 2.71, 27.5], [0.59, 1.4, 26.62], [3.33, 1.75, 25.65], [4.81, 0.44, 24.93], [0.81, 1.69, 23.89]], "relaxed_positions_A": [[0.0, 0.0, 6.66], [2.59, 2.59, 6.63], [2.6, 2.6, 10.29], [5.17, 0.0, 10.3], [0.0, 0.0, 13.96], [2.59, 2.59, 13.96], [2.58, 2.59, 17.61], [5.17, 0.0, 17.62], [-0.02, 5.16, 21.3], [2.59, 2.55, 21.23], [0.41, 4.2, 41.36], [1.71, 2.91, 40.44], [3.0, 4.2, 39.53], [0.41, 4.2, 38.76], [1.69, 0.33, 37.82], [3.0, 4.23, 36.84], [0.42, 4.24, 36.19], [1.7, 2.93, 35.21], [2.99, 4.22, 34.19], [0.41, 4.22, 33.64], [1.7, 0.35, 32.62], [3.0, 4.23, 31.6], [0.41, 4.23, 31.05], [1.7, 2.93, 30.04], [3.17, 4.07, 29.0], [0.68, 4.07, 28.33], [2.02, 0.07, 27.32], [3.62, 4.31, 26.45], [1.11, 4.22, 25.5], [2.3, 3.01, 24.45], [3.63, 4.4, 23.77], [3.0, 1.62, 41.36], [4.29, 0.32, 40.44], [0.41, 1.61, 39.53], [3.0, 1.62, 38.76], [4.27, 2.92, 37.82], [0.41, 1.64, 36.84], [3.0, 1.65, 36.19], [4.28, 0.35, 35.21], [0.41, 1.64, 34.19], [2.99, 1.64, 33.64], [4.28, 2.93, 32.62], [0.41, 1.64, 31.6], [3.0, 1.64, 31.05], [4.28, 0.35, 30.04], [0.37, 1.66, 29.12], [3.05, 1.49, 28.39], [4.46, 2.71, 27.49], [0.59, 1.4, 26.61], [3.33, 1.76, 25.64], [4.8, 0.41, 24.93], [0.8, 1.67, 23.89]], "largest_force_eV_per_A": 0.053}, "run_times": ["structure search with the learned potential PET-MAD and D3 (52 atoms): 254 s on 16 vCPUs (Intel Xeon).", "r²SCAN+rVV10 potentials and edges of a bulk crystal in our DFT code, 2 runs (2 to 6 atoms): 3 to 4 s each on 16 vCPUs (AMD EPYC).", "HSE06 band edges of a bulk crystal in our DFT code, 2 runs (2 to 6 atoms): 5 to 6 s each on 16 vCPUs (AMD EPYC).", "r²SCAN+rVV10 relaxation of a slab in our DFT code, 3 runs (10 to 52 atoms): 16 to 74 s each on 16 vCPUs (AMD EPYC, Intel Xeon).", "r²SCAN+rVV10 single point of a slab in our DFT code, 3 runs (10 to 52 atoms): 6 to 20 s each on 16 vCPUs (AMD EPYC)."]}